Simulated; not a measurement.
{"series": "Ordered monolayers: R = 1H,1H,2H,2H-perfluorodecyl; 4H-SiC(0001), with one OH on each top Si atom; 2.44 molecules per nm²", "what_changes": "the head", "about": "These values are gathered from the members' own records, and the series may have further members that aren't given here. A pair of members is compared in the methods that have both. The methods disagree on it if two put it in opposite orders, each by more than any stated margin, and it's otherwise too close to tell if one is within that margin. Signs are counted likewise. A percentage is null where the mean size is within the margin. Agreement between methods doesn't show that they're right.", "quantities": [{"quantity": "the energy of the equation, per molecule, in eV", "methods_and_checks": ["Plane-wave PAW DFT in VASP 6.6.1, at 0 K with no vibrations. rev-vdW-DF2 relaxed the structures, and r²SCAN+rVV10, optB88-vdW and BEEF-vdW are single points on those. These calculations missed our marks against measured monolayers, as their changes of work function are off by 69 to 87%, mostly too negative, and their energies are unchecked. A second, harder search of 55 random layers found a packing over 0.1 eV lower for 3 of them, by up to 0.3 eV (16%). It moved their changes of work function, which depend strongly on the packing, by about 0.14 eV (12%) on average, and by up to 1.6 eV."], "members": [{"member": "O–H* + R–Si(OH)₃ → O–Si(OH)₂R* + H₂O", "rev-vdW-DF2": -1.28, "r²SCAN+rVV10": -1.45, "optB88-vdW": -1.86, "BEEF-vdW": -1.1}, {"member": "O–H* + R–SiMe₂(NMe₂) → O–SiMe₂R* + HNMe₂", "note": "This layer is overcrowded: in rev-vdW-DF2 that of 2.04 per nm², at -0.91 eV a molecule, is lower even per area.", "rev-vdW-DF2": -0.67, "r²SCAN+rVV10": -0.9, "optB88-vdW": -1.25, "BEEF-vdW": -0.64}], "agreement": {"margin": 0.1, "all methods": {"on_each_member's_sign": {"agree": 2, "disagree": 0}, "on_each_pair's_order": {"agree": 1, "disagree": 0}}, "r²SCAN+rVV10 against rev-vdW-DF2": {"on_each_member's_sign": {"agree": 2, "disagree": 0}, "on_each_pair's_order": {"agree": 1, "disagree": 0}, "mean_difference": -0.2, "mean_absolute_difference_as_percent_of_the_mean_size": 20.5, "mean_absolute_difference_in_changes_between_members_as_percent_of_their_mean_size": 9.8}, "optB88-vdW against rev-vdW-DF2": {"on_each_member's_sign": {"agree": 2, "disagree": 0}, "on_each_pair's_order": {"agree": 1, "disagree": 0}, "mean_difference": -0.58, "mean_absolute_difference_as_percent_of_the_mean_size": 59.5, "mean_absolute_difference_in_changes_between_members_as_percent_of_their_mean_size": 0.0}, "BEEF-vdW against rev-vdW-DF2": {"on_each_member's_sign": {"agree": 2, "disagree": 0}, "on_each_pair's_order": {"agree": 1, "disagree": 0}, "mean_difference": 0.105, "mean_absolute_difference_as_percent_of_the_mean_size": 10.8, "mean_absolute_difference_in_changes_between_members_as_percent_of_their_mean_size": 24.6}}}, {"quantity": "the change of work function, in eV", "methods_and_checks": ["Plane-wave PAW DFT in VASP 6.6.1, at 0 K with no vibrations. rev-vdW-DF2 relaxed the structures, and r²SCAN+rVV10, optB88-vdW and BEEF-vdW are single points on those. These calculations missed our marks against measured monolayers, as their changes of work function are off by 69 to 87%, mostly too negative, and their energies are unchecked. A second, harder search of 55 random layers found a packing over 0.1 eV lower for 3 of them, by up to 0.3 eV (16%). It moved their changes of work function, which depend strongly on the packing, by about 0.14 eV (12%) on average, and by up to 1.6 eV."], "members": [{"member": "O–H* + R–Si(OH)₃ → O–Si(OH)₂R* + H₂O", "rev-vdW-DF2": 0.04, "r²SCAN+rVV10": 0.07, "optB88-vdW": 0.03, "BEEF-vdW": 0.04}, {"member": "O–H* + R–SiMe₂(NMe₂) → O–SiMe₂R* + HNMe₂", "note": "This layer is overcrowded: in rev-vdW-DF2 that of 2.04 per nm², at -0.91 eV a molecule, is lower even per area.", "rev-vdW-DF2": 0.21, "r²SCAN+rVV10": 0.24, "optB88-vdW": 0.21, "BEEF-vdW": 0.22}], "agreement": {"margin": 0.3, "all methods": {"on_each_member's_sign": {"agree": 0, "disagree": 0, "too_close_to_tell": 2}, "on_each_pair's_order": {"agree": 0, "disagree": 0, "too_close_to_tell": 1}}, "r²SCAN+rVV10 against rev-vdW-DF2": {"on_each_member's_sign": {"agree": 0, "disagree": 0, "too_close_to_tell": 2}, "on_each_pair's_order": {"agree": 0, "disagree": 0, "too_close_to_tell": 1}, "mean_difference": 0.03, "mean_absolute_difference_as_percent_of_the_mean_size": null, "mean_absolute_difference_in_changes_between_members_as_percent_of_their_mean_size": null}, "optB88-vdW against rev-vdW-DF2": {"on_each_member's_sign": {"agree": 0, "disagree": 0, "too_close_to_tell": 2}, "on_each_pair's_order": {"agree": 0, "disagree": 0, "too_close_to_tell": 1}, "mean_difference": -0.005, "mean_absolute_difference_as_percent_of_the_mean_size": null, "mean_absolute_difference_in_changes_between_members_as_percent_of_their_mean_size": null}, "BEEF-vdW against rev-vdW-DF2": {"on_each_member's_sign": {"agree": 0, "disagree": 0, "too_close_to_tell": 2}, "on_each_pair's_order": {"agree": 0, "disagree": 0, "too_close_to_tell": 1}, "mean_difference": 0.005, "mean_absolute_difference_as_percent_of_the_mean_size": null, "mean_absolute_difference_in_changes_between_members_as_percent_of_their_mean_size": null}}}]}